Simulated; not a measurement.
{"formula": "MnRhSi", "space_group": "Ima2", "property": "plasma frequency and Fermi velocity", "method": {"name": "r²SCAN", "program": "The DFT code and BoltzTraP2 26.3.1", "known_error": "In our tests on 28 metals, its plasma frequencies missed the measured ones by 13% in the median and were mostly too high, most of all in the magnets Fe and FeSn, at 1.7 and 2.6 times the measured."}, "notes": ["BoltzTraP2 interpolated the bands from 369 irreducible k-points. The sums over the Fermi surface are at 300 K, without spin–orbit coupling. The plasma frequency is Drude's, unscreened. All electrons are taken to have one mean free path λ, which isn't calculated. Correlations that make electrons heavier are left out.", "These are the figures of the magnetic order that is given, and can change much with that order.", "The remaining notes are on the crystal's structure and ground state.", "r²SCAN can give a metal moments that are too large, or that the real one lacks, and can choose the wrong order.", "r²SCAN's large moments on Mn made several metals' volumes over 5% too large in our tests."], "structure": {"cell": {"a": 7.03, "b": 11.013, "c": 6.389}, "sites": [["Mn", "4b", 0.25, 0.009, 0], ["Mn", "4b", 0.25, 0.2122, 0.3803], ["Mn", "4b", 0.25, 0.6955, 0.8912], ["Rh", "4a", 0, 0, 0.3356], ["Rh", "8c", 0.0219, 0.6289, 0.2231], ["Si", "4b", 0.25, 0.0176, 0.5948], ["Si", "8c", 0.0069, 0.6667, 0.5925]], "relaxed_in": "r²SCAN", "starting_structure": "a guess, made by putting other elements into another crystal's structure, and relaxing or resizing it with learned potentials"}, "values": {"plasma_frequency_eV": 2.7, "rms_fermi_velocity_1e5_m_per_s": 3.8, "resistivity_times_mean_free_path_1e-16_ohm_m2": 27.8, "lowest_plasma_frequency_eV": 1.87, "highest_plasma_frequency_eV": 3.74, "resistivity_times_mean_free_path_along_best_axis_1e-16_ohm_m2": 14.3, "resistivity_times_mean_free_path_along_worst_axis_1e-16_ohm_m2": 61.2, "spin_polarisation_of_current_percent": 10}, "ground_state": {"method": "r²SCAN", "program": "dft", "energy_above_hull_meV_per_atom": 0, "magnetic_order": "ferromagnetic"}, "notes_on_the_results": {"notes": ["The plasma frequency is 3.74 eV along a, 2.08 along c and 1.87 along b, with a root mean square of 2.70.", "The resistivity times λ is 14.3 × 10⁻¹⁶ Ω m² along a, 46.3 along c and 61.2 along b, with a harmonic mean of 27.8.", "The mean plasma frequency is 2.00 eV for the majority spin and 1.81 eV for the minority spin, which add in squares. In these sums the two spins have 0.10 and 0.17 states per eV and atom, with root-mean-square velocities of 4.69 and 3.19 × 10⁵ m/s. With one relaxation time, the current's spin polarisation is 10%, in favour of the majority spin."]}, "run_times": {"this_property": ["r²SCAN single point with band energies, 8 runs (18 atoms, 384 k-points, spin-polarised): from 84 s (bands at 58 k-points) to 3.7 min (bands at 160 k-points) on 16 vCPUs (Intel Xeon), summing to 17 min.", "BoltzTraP2, band interpolation and Boltzmann transport, 3 runs (18 atoms, 12 bands): from 5 s (58 irreducible k-points) to 8 s (369 irreducible k-points) on 4 vCPUs (AMD EPYC), summing to 18 s.", "Together these used 4.5 vCPU-hours."]}}